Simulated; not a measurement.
{"subject": "Diffusion of W in place of Ni, with one Ni vacancy, along the Σ3 (111)[1-10] symmetric tilt boundary of NiAl (CsCl type)", "series": ["Vacancies, alone or with a guest, diffusing along the Σ3 (111)[1-10] symmetric tilt boundary of NiAl (CsCl type), in which the moving element changes", "Diffusion of W in place of Ni, with one Ni vacancy, along grain boundaries of NiAl (CsCl type), in which the boundary changes"], "method": "Plane-wave PAW r²SCAN, at a cutoff of 480 eV, with no spin–orbit coupling, zero-point energy, tunnelling or entropy. The periodic cell has 128 sites and one defect, 8.1 Å from its images. Its size is fixed, as are the atoms at its second boundary, 13.6 Å away. The perfect crystal's cell has 128 sites, and meshes that are about as dense. The perfect crystal's lowest form was also relaxed in r²SCAN in a cell of 432 sites. That changes its lowest energy by -0.11 eV in r²SCAN, and the segregation energies count from there. PBEsol and RPBE take r²SCAN's change. The perfect crystal's barriers are still the smaller cell's. A learned potential proposed the defect's forms and the hops between them, some of several atoms at once, within about 4.5 Å of the boundary. An optimiser of ours then relaxed on r²SCAN's forces the forms that might be lowest, and the forms and saddles of the lowest routes, aiming at 0.03 eV/Å, on 6 k-points and with a Gaussian smearing of 0.25 eV. Those runs had no spin. It passed by those of the host's hops that the potential, corrected by the case's DFT results, put about 0.3 eV or more under their route's top. Hops in which atoms pass from site to site in a ring round the cell, or that take an antisite about half its width from the rest of the defect, were left out. Each relaxed hop was traced from end to end, in steps that move no atom by more than about 1 Å, so a short one may have no points but its ends and its top. No frequencies were calculated. Each energy is a single point on 35 k-points, with a search for lower electronic states, extrapolated from a smearing of 0.15 eV. There the program solves a few k-points and interpolates to the rest, and the search's trials take a coarser mesh. The other methods are such single points on r²SCAN's deciding structures, on 35 k-points, scaled to their own volume of NiAl: PBEsol (360 eV, lengths × 0.9993) and RPBE (360 eV, lengths × 1.0186). Lengths, charges and moments are r²SCAN's. A route is a chain of hops that carries W on without end, at least partly along the named direction, and its migration barrier is its highest point over that defect's lowest form. A guest and its vacancy or extra atom travel together, within about half the cell's width, so routes on which they part are left out. Of the host's atoms only Ni was sent from site to site, so forms and routes with antisites weren't sought, though any that turned up count. They could raise or lower the barrier. Each migration barrier counts from the lowest state in its own cell, so where the boundary binds the mover it can have a higher one than the crystal and still carry more.", "known_errors": "In random cases without a gap, a second search, twice as hard and on another potential, changed the easiest direction's value by 0.03 eV on average (2% of the mean value), and by over 0.1 eV in 4 of 32, and the other direction's by 0.02 eV on average (1% of the mean value), and by over 0.1 eV in 3 of 32. In tests, mostly of metals' grain boundaries, a new search in a cell of about twice the area changed the easiest direction's value by 0.15 eV on average (8% of the mean value), and by over 0.1 eV in 7 of 12, and the other direction's by 0.13 eV on average (6% of the mean value), and by over 0.1 eV in 3 of 11. One ordered boundary or interface at 0 K isn't a real one, which is more disordered and has many routes. ", "lab_check": "Too few measurements could be compared to pass or fail our migration barriers in conducting compounds. The mean error of r²SCAN was 1.56 eV for 3 loosely measured activation energies of guests in films of TiN (205% of their size, with all of ours too high). Such measurements disagree widely, and a film may have open gaps between its grains.", "clean_boundary": {"method": "r²SCAN", "crystal": "CsCl type", "sigma": 3, "disorientation_deg": 60.0, "energy_J_m2": 0.834, "excess_volume_A": 0.34, "roomiest_hole_radius_A": 1.94, "roomiest_hole_radius_in_the_bulk_A": 1.6, "repeat_in_coincidence_cells": 1, "found_by": "A search of 665 trials on interatomic potentials, ranked by the learned PET-MAD, varied the grains' slide, the boundary's number of atoms and its repeat, at the crystal's composition. r²SCAN relaxed the lowest candidates, and this is the lowest of those that ended soundly, or the simplest that ties with it."}, "doubts": ["At the boundary a lone Ni vacancy's lowest route passes through antisites in r²SCAN. Those weren't sought systematically beside the guest, so the guest's barrier may be too high, and its values don't compare with that vacancy's.", "Some of these results are doubtful; see the notes after them."], "in_the_perfect_crystal": [{"defect": "W in place of Ni, with one Ni vacancy", "searched": {"PET-MAD": {"starts": 20, "forms": 4, "paths": 13}, "r²SCAN": {"forms": 2, "paths": 2}}, "forms": [{"form": "A", "W": {"neighbours_A": {"Al": [2.56, 2.56, 2.56, 2.56, 2.56, 2.56, 2.57, 2.57], "Ni": [2.88, 2.88, 2.89, 2.89, 2.91, 2.91]}, "next_atom_beyond_those_A": 4.06, "Voronoi_volume_A3": 12.7, "from_the_nearest_Ni_site_A": 0.03, "Bader_charge_e": -3.27}, "emptiest_Ni_site_before_it_was_emptied": {"neighbours_A": {"Al": [2.48, 2.48, 2.48, 2.48, 2.48, 2.48, 2.48, 2.48], "Ni": [2.86, 2.86, 2.86, 2.86, 2.86, 2.86]}, "next_atom_beyond_those_A": 4.05, "Voronoi_volume_A3": 11.7}, "nearest_atom_to_that_site_now_A": 2.39, "W_to_that_A": 4.02, "over_the_lowest_form_eV": {"r²SCAN": 0.0}}, {"form": "B", "W": {"neighbours_A": {"Al": [2.55, 2.55, 2.55, 2.55, 2.55, 2.55, 2.55, 2.55], "Ni": [2.84, 2.88, 2.88, 2.89, 2.89]}, "next_atom_beyond_those_A": 4.05, "Voronoi_volume_A3": 12.8, "from_the_nearest_Ni_site_A": 0.05, "Bader_charge_e": -3.68}, "emptiest_Ni_site_before_it_was_emptied": {"neighbours_A": {"Al": [2.48, 2.48, 2.48, 2.48, 2.48, 2.48, 2.48, 2.48], "Ni": [2.86, 2.86, 2.86, 2.86, 2.86, 2.86]}, "next_atom_beyond_those_A": 4.05, "Voronoi_volume_A3": 11.7}, "nearest_atom_to_that_site_now_A": 2.43, "W_to_that_A": 2.92, "over_the_lowest_form_eV": {"r²SCAN": 0.36}}], "main_hops": [{"hop": 1, "between_forms": ["B", "B"], "atoms_that_move_A": [["W", 2.97]], "W_at_the_top": {"neighbours_A": {"Al": [2.44, 2.44, 2.44, 2.44]}, "next_atom_beyond_those_A": 3.16, "Voronoi_volume_A3": 16.5}, "top_over_its_two_ends_eV": {"r²SCAN": [2.27, 2.27]}, "top_over_the_lowest_form_eV": {"r²SCAN": 2.63}}, {"hop": 2, "between_forms": ["A", "B"], "atoms_that_move_A": [["Ni", 2.98]], "Ni_at_the_top": {"neighbours_A": {"Al": [2.21, 2.23, 2.3, 2.32]}, "next_atom_beyond_those_A": 2.95, "Voronoi_volume_A3": 15.4}, "top_over_its_two_ends_eV": {"r²SCAN": [2.73, 2.36]}, "top_over_the_lowest_form_eV": {"r²SCAN": 2.73}}], "lowest_route_in_any_direction": {"hops_in_a_repeat": 5, "repeat_A": 2.86, "highest_hop": 2, "migration_barrier_eV": {"r²SCAN": 2.73, "PBEsol": 2.59, "RPBE": 2.33}}}], "at_the_boundary": [{"defect": "W in place of Ni, with one Ni vacancy", "searched": {"PET-MAD": {"starts": 52, "forms": 44, "paths": 150}, "r²SCAN": {"forms": 13, "paths": 7, "further_tops_looked_at": 7}}, "forms": [{"form": "A", "W": {"height_A": 4.18, "neighbours_A": {"Al": [2.53, 2.56, 2.56, 2.56, 2.58, 2.58, 2.63, 2.68], "Ni": [2.81, 2.84, 2.84, 2.93, 2.95, 2.95]}, "next_atom_beyond_those_A": 3.79, "Voronoi_volume_A3": 12.9, "from_the_nearest_Ni_site_A": 0.11, "Bader_charge_e": -2.96}, "emptiest_Ni_site_before_it_was_emptied": {"height_A": 4.29, "neighbours_A": {"Al": [2.46, 2.46, 2.46, 2.48, 2.48, 2.48, 2.49, 2.53], "Ni": [2.88, 2.88, 2.88, 2.9, 2.9, 2.9]}, "next_atom_beyond_those_A": 3.89, "Voronoi_volume_A3": 11.8}, "nearest_atom_to_that_site_now_A": 2.33, "W_to_that_A": 4.05, "over_the_lowest_form_eV": {"r²SCAN": 0.0}}, {"form": "B", "W": {"height_A": 1.31, "neighbours_A": {"Ni": [2.42, 2.48, 2.57, 2.73, 2.84, 2.98], "Al": [2.61, 2.74, 2.76, 2.87, 2.95, 2.97]}, "next_atom_beyond_those_A": 3.27, "Voronoi_volume_A3": 14.6, "from_the_nearest_Ni_site_A": 2.13}, "antisites": ["Al on Ni, 2.7 Å from the empty site", "W on Al, 2.4 Å from the empty site"], "element_of_the_empty_site": "Ni", "emptiest_Ni_site_before_it_was_emptied": {"height_A": 2.58, "neighbours_A": {"Al": [2.48, 2.48, 2.48, 2.52, 2.52, 2.52, 2.53, 2.58], "Ni": [2.72, 2.72, 2.72, 2.9, 2.9, 2.9]}, "next_atom_beyond_those_A": 4.05, "Voronoi_volume_A3": 11.9}, "nearest_atom_to_that_site_now_A": 0.06, "W_to_that_A": 2.58, "host_atoms_well_off_their_sites": 1, "over_the_lowest_form_eV": {"r²SCAN": 1.16}}, {"form": "C", "W": {"height_A": 0.91, "neighbours_A": {"Ni": [2.26, 2.88, 2.88], "Al": [2.54, 2.57, 2.57, 2.61, 2.68, 2.69, 2.69]}, "next_atom_beyond_those_A": 3.44, "Voronoi_volume_A3": 13.8, "from_the_nearest_Ni_site_A": 0.28, "Bader_charge_e": -2.9}, "emptiest_Ni_site_before_it_was_emptied": {"height_A": 2.58, "neighbours_A": {"Al": [2.48, 2.48, 2.48, 2.52, 2.52, 2.52, 2.53, 2.58], "Ni": [2.72, 2.72, 2.72, 2.9, 2.9, 2.9]}, "next_atom_beyond_those_A": 4.05, "Voronoi_volume_A3": 11.9}, "nearest_atom_to_that_site_now_A": 2.38, "W_to_that_A": 2.93, "over_the_lowest_form_eV": {"r²SCAN": 1.48}}], "main_hops": [{"hop": 1, "between_forms": ["B", "C"], "atoms_that_move_A": [["Al", 2.4], ["W", 2.21]], "W_at_the_top": {"height_A": 0.96, "neighbours_A": {"Ni": [2.29, 2.75, 2.8, 2.9], "Al": [2.47, 2.55, 2.61, 2.64, 2.64, 2.74, 2.76]}, "next_atom_beyond_those_A": 3.28, "Voronoi_volume_A3": 13.4, "Bader_charge_e": -2.76}, "top_over_its_two_ends_eV": {"r²SCAN": [1.54, 1.22]}, "top_over_the_lowest_form_eV": {"r²SCAN": 2.7}}], "lowest_route_along_[1-10]": {"highest_hop": 1, "migration_barrier_eV": {"r²SCAN": 2.7, "PBEsol": 2.54, "RPBE": 2.29}}, "lowest_route_along_[11-2]": {"highest_hop": 1, "migration_barrier_eV": {"r²SCAN": 2.7, "PBEsol": 2.54, "RPBE": 2.29}}}], "result": {"in the perfect crystal": {"migration_barrier_eV": {"r²SCAN": 2.73, "PBEsol": 2.59, "RPBE": 2.33}}, "along [1-10]": {"migration_barrier_eV": {"r²SCAN": 2.7, "PBEsol": 2.54, "RPBE": 2.29}}, "along [11-2]": {"migration_barrier_eV": {"r²SCAN": 2.7, "PBEsol": 2.54, "RPBE": 2.29}}, "segregation_energy_eV_negative_if_bound": {"r²SCAN": -0.6, "PBEsol": -0.57, "RPBE": -0.49}, "easiest_top_over_the_lowest_state_in_the_perfect_crystal_eV": {"r²SCAN": 2.1, "PBEsol": 1.97, "RPBE": 1.8}, "easiest_direction_less_the_perfect_crystal_eV": {"r²SCAN": -0.02, "PBEsol": -0.04, "RPBE": -0.04}, "agreement": "In r²SCAN, PBEsol and RPBE the difference is within 0.05 eV of zero.", "with_the_segregation_energy_counted": {"about": "That difference plus the segregation energy is the change in the activation energy of the flux that this defect carries, while it's dilute and in equilibrium with the perfect crystal. A strongly bound one soon fills its sites, and then gains less. Another defect may carry more.", "easiest_direction_less_the_perfect_crystal_eV": {"r²SCAN": -0.62, "PBEsol": -0.61, "RPBE": -0.53}, "agreement": "The methods agree on the sign. In r²SCAN, PBEsol and RPBE that flux has a lower activation energy along the boundary. They span 0.09 eV, or 15% of the largest."}, "log10_rates": {"about": "The common logarithm of (kT/h) exp(−E/kT), per second, with that migration barrier as E. The prefactor is assumed, and entropies and correlation are left out, so it may be off by a few powers of ten. It's for a defect that is already there.", "at_100_C": {"easiest direction": {"r²SCAN": -23.6, "PBEsol": -21.4, "RPBE": -18.0, "spread": 5.6}, "perfect crystal": {"r²SCAN": -24.0, "PBEsol": -22.1, "RPBE": -18.6, "spread": 5.4}}, "at_400_C": {"easiest direction": {"r²SCAN": -7.1, "PBEsol": -5.9, "RPBE": -4.0, "spread": 3.1}, "perfect crystal": {"r²SCAN": -7.3, "PBEsol": -6.2, "RPBE": -4.3, "spread": 3.0}}}}, "structures": {"of": "W in place of Ni, with one Ni vacancy, at the boundary, relaxed in r²SCAN", "cell_A": [[8.0999, 0.0, 0.0], [4.05, 7.0148, 0.0], [0.0, 0.0, 27.1272]], "boundary_at_z_A": 13.56, "symbols": "Al Al Al Al Al Al Al Al Al Al Al Al Ni Ni Ni Ni Ni Ni Ni Ni Al Al Al Al Al Al Al Al Al Al Al Al Al Al Al Al Al Al Al Al Al Al Al Al Al Al Al Al Al Al Al Al Al Al Al Al Al Al Al Al Al Al Al Al Al Al Al Al Al Al Al Al Ni Ni Ni Ni Ni Ni Ni Ni Ni Ni Ni Ni Ni Ni Ni Ni Ni Ni Ni Ni Ni Ni Ni Ni Ni Ni Ni Ni Ni Ni Ni Ni Ni Ni Ni Ni Ni Ni Ni Ni Ni Ni Ni Ni Ni Ni Ni Ni Ni Ni Ni Ni Ni Ni W", "lowest_form_A": [[1.01, 0.58, 0.0], [3.04, 1.75, 1.76], [3.04, 1.75, 25.37], [3.04, 4.09, 0.0], [5.06, 5.26, 1.76], [5.06, 5.26, 25.37], [5.06, 0.58, 0.0], [7.09, 1.75, 1.76], [7.09, 1.75, 25.37], [7.09, 4.09, 0.0], [9.11, 5.26, 1.76], [9.11, 5.26, 25.37], [5.06, 2.92, 1.18], [5.06, 2.92, 25.95], [7.09, 6.43, 1.18], [7.09, 6.43, 25.95], [9.11, 2.92, 1.18], [9.11, 2.92, 25.95], [11.14, 6.43, 1.18], [11.14, 6.43, 25.95], [5.05, 2.92, 3.52], [1.0, 0.58, 5.11], [3.04, 1.75, 6.76], [5.1, 2.99, 8.45], [0.94, 0.45, 10.03], [3.06, 1.75, 12.06], [5.12, 2.94, 13.59], [3.05, 1.76, 15.34], [1.02, 0.58, 17.08], [5.07, 2.92, 18.68], [3.04, 1.75, 20.35], [1.02, 0.58, 22.02], [5.07, 2.92, 23.6], [7.09, 6.44, 3.52], [3.04, 4.11, 5.11], [5.06, 5.27, 6.81], [7.06, 6.37, 8.45], [3.12, 4.23, 10.03], [5.09, 5.25, 11.79], [7.1, 6.38, 13.59], [5.08, 5.26, 15.34], [3.05, 4.1, 17.08], [7.1, 6.43, 18.68], [5.07, 5.26, 20.35], [3.04, 4.09, 22.02], [7.09, 6.43, 23.6], [9.12, 2.92, 3.52], [5.07, 0.58, 5.12], [7.08, 1.75, 6.76], [9.08, 2.94, 8.44], [5.15, 0.54, 10.07], [7.11, 1.77, 11.82], [9.09, 2.94, 13.57], [7.1, 1.75, 15.35], [5.08, 0.58, 17.1], [9.12, 2.92, 18.68], [7.1, 1.75, 20.35], [5.07, 0.58, 22.02], [9.12, 2.92, 23.6], [11.14, 6.43, 3.54], [7.09, 4.1, 5.1], [9.11, 5.28, 6.76], [11.15, 6.43, 8.44], [7.06, 4.11, 10.05], [9.12, 5.24, 11.82], [11.15, 6.43, 13.58], [9.13, 5.26, 15.35], [7.1, 4.09, 17.1], [11.15, 6.43, 18.68], [9.12, 5.26, 20.35], [7.09, 4.09, 22.02], [11.14, 6.43, 23.6], [1.01, 0.58, 2.58], [3.04, 1.76, 4.31], [5.07, 2.95, 5.96], [1.01, 0.61, 7.58], [5.07, 2.89, 11.02], [1.02, 0.56, 12.37], [1.03, 0.59, 14.73], [5.07, 2.92, 16.16], [3.04, 1.76, 17.86], [1.02, 0.58, 19.54], [5.07, 2.92, 21.15], [3.04, 1.75, 22.84], [1.01, 0.58, 24.54], [3.04, 4.1, 2.58], [5.07, 5.26, 4.27], [7.08, 6.41, 5.96], [3.02, 4.09, 7.58], [7.13, 6.45, 11.02], [3.07, 4.11, 12.37], [3.05, 4.09, 14.73], [7.1, 6.43, 16.16], [5.07, 5.26, 17.86], [3.04, 4.09, 19.54], [7.1, 6.43, 21.15], [5.07, 5.26, 22.84], [3.04, 4.09, 24.54], [5.07, 0.58, 2.58], [7.09, 1.77, 4.26], [9.1, 2.94, 5.97], [5.05, 0.59, 7.6], [7.1, 1.77, 9.26], [9.14, 2.91, 11.0], [5.11, 0.57, 12.41], [5.07, 0.59, 14.76], [9.13, 2.92, 16.15], [7.1, 1.75, 17.87], [5.07, 0.58, 19.55], [9.12, 2.92, 21.16], [7.09, 1.75, 22.84], [5.06, 0.58, 24.55], [7.09, 4.09, 2.58], [9.1, 5.26, 4.26], [11.15, 6.43, 6.04], [7.11, 4.08, 7.59], [9.11, 5.25, 9.26], [11.13, 6.44, 11.02], [7.09, 4.1, 12.37], [7.11, 4.09, 14.76], [11.15, 6.43, 16.14], [9.12, 5.26, 17.87], [7.1, 4.09, 19.55], [11.14, 6.43, 21.16], [9.12, 5.26, 22.84], [7.09, 4.09, 24.54], [3.04, 1.76, 9.39]], "top_of_the_easiest_route_A": [[1.01, 0.58, 0.0], [3.04, 1.75, 1.76], [3.04, 1.75, 25.37], [3.04, 4.09, 0.0], [5.06, 5.26, 1.76], [5.06, 5.26, 25.37], [5.06, 0.58, 0.0], [7.09, 1.75, 1.76], [7.09, 1.75, 25.37], [7.09, 4.09, 0.0], [9.11, 5.26, 1.76], [9.11, 5.26, 25.37], [5.06, 2.92, 1.18], [5.06, 2.92, 25.95], [7.09, 6.43, 1.18], [7.09, 6.43, 25.95], [9.11, 2.92, 1.18], [9.11, 2.92, 25.95], [11.14, 6.43, 1.18], [11.14, 6.43, 25.95], [5.06, 2.93, 3.53], [1.01, 0.59, 5.11], [3.02, 1.76, 6.77], [5.04, 2.95, 8.49], [1.02, 0.58, 10.22], [3.08, 1.8, 11.73], [5.0, 2.77, 13.68], [3.06, 1.74, 15.44], [1.06, 0.56, 17.03], [5.09, 2.92, 18.7], [3.06, 1.74, 20.38], [1.02, 0.57, 22.01], [5.07, 2.92, 23.61], [7.08, 6.44, 3.52], [3.03, 4.1, 5.1], [5.05, 5.26, 6.79], [7.06, 6.46, 8.43], [2.89, 4.12, 9.95], [4.99, 3.97, 11.3], [7.2, 6.68, 13.62], [5.14, 5.26, 15.06], [3.07, 4.06, 17.11], [7.1, 6.41, 18.69], [5.08, 5.25, 20.32], [3.06, 4.09, 22.02], [7.1, 6.43, 23.61], [9.11, 2.93, 3.52], [5.06, 0.6, 5.11], [7.08, 1.77, 6.77], [9.1, 2.93, 8.41], [5.07, 0.67, 10.04], [7.09, 1.76, 11.77], [9.25, 2.91, 13.61], [7.15, 1.7, 15.31], [5.08, 0.57, 17.12], [9.13, 2.91, 18.71], [7.11, 1.74, 20.35], [5.08, 0.57, 22.02], [9.12, 2.92, 23.61], [11.14, 6.44, 3.52], [7.08, 4.11, 5.11], [9.1, 5.28, 6.73], [11.14, 6.44, 8.43], [7.18, 4.09, 9.98], [9.18, 5.33, 11.68], [11.08, 6.42, 13.58], [9.17, 5.24, 15.3], [7.13, 4.08, 17.2], [11.18, 6.42, 18.67], [9.14, 5.26, 20.36], [7.1, 4.08, 22.04], [11.15, 6.43, 23.6], [1.01, 0.59, 2.58], [3.03, 1.76, 4.29], [5.05, 2.93, 6.0], [1.0, 0.58, 7.62], [2.95, 1.73, 9.26], [1.07, -0.84, 12.41], [1.06, 0.6, 14.6], [5.13, 2.94, 16.18], [3.05, 1.74, 17.94], [1.03, 0.57, 19.52], [5.09, 2.92, 21.16], [3.05, 1.75, 22.84], [1.01, 0.58, 24.55], [3.04, 4.1, 2.58], [5.05, 5.27, 4.28], [7.06, 6.45, 5.97], [3.01, 4.09, 7.55], [5.04, 5.32, 9.31], [3.0, 4.14, 12.4], [3.09, 4.05, 14.79], [7.13, 6.36, 16.18], [5.09, 5.26, 17.73], [3.05, 4.08, 19.55], [7.1, 6.41, 21.16], [5.08, 5.26, 22.84], [3.04, 4.09, 24.55], [5.06, 0.59, 2.58], [7.09, 1.76, 4.29], [9.1, 2.93, 5.95], [5.06, 0.62, 7.59], [7.16, 1.71, 9.23], [9.1, 2.95, 11.0], [5.08, 0.58, 12.39], [5.11, 0.58, 14.81], [9.13, 2.9, 16.21], [7.13, 1.73, 17.83], [5.08, 0.58, 19.54], [9.13, 2.92, 21.18], [7.1, 1.75, 22.84], [5.07, 0.58, 24.55], [7.08, 4.09, 2.58], [9.11, 5.27, 4.26], [11.15, 6.45, 5.97], [7.07, 4.11, 7.58], [9.1, 5.35, 9.17], [11.13, 6.46, 10.94], [7.15, 6.46, 10.91], [7.19, 4.01, 14.88], [11.2, 6.4, 16.14], [9.15, 5.25, 17.86], [7.12, 4.08, 19.61], [11.16, 6.42, 21.13], [9.12, 5.25, 22.85], [7.09, 4.09, 24.55], [7.07, 4.24, 12.61]]}, "notes_on_the_results": {"doubts": ["For W in place of Ni, with one Ni vacancy, at the boundary: its route along [1-10] passes a form with an atom on another element's site, and such routes weren't sought systematically.", "For W in place of Ni, with one Ni vacancy, at the boundary: its route along [11-2] passes a form with an atom on another element's site, and such routes weren't sought systematically."]}, "run_times": ["search for forms and paths on the learned potential PET-MAD (127 atoms): 1,261 s on 16 vCPUs (Intel Xeon).", "r²SCAN relaxations of forms, paths and saddles in the DFT code, 11 runs (127 atoms): 11 to 72 s each on one H100.", "force constants on the learned potential PET-MAD, from which DFT's optimiser starts, 8 runs (127 atoms): 32 to 193 s each on 8 vCPUs (AMD EPYC, Intel Xeon).", "search for forms and paths on the learned potential PET-MAD, 13 runs (127 atoms): 3 to 425 s each on 8 vCPUs (AMD EPYC, Intel Xeon).", "r²SCAN single point, with a search for lower electronic states, in the DFT code, 11 runs (127 to 432 atoms): 33 to 192 s each on one H100.", "PBEsol stresses of the perfect crystal, for its lattice, in the DFT code (2 atoms): 5 s on 16 vCPUs (AMD EPYC).", "PBEsol single point, with a search for lower electronic states, in the DFT code, 4 runs (127 atoms): 18 to 21 s each on one H100.", "RPBE stresses of the perfect crystal, for its lattice, in the DFT code (2 atoms): 7 s on 16 vCPUs (AMD EPYC).", "RPBE single point, with a search for lower electronic states, in the DFT code, 5 runs (127 to 128 atoms): 18 to 23 s each on one H100.", "r²SCAN single point, with a search for lower electronic states, in the DFT code, 2 runs (128 atoms): 32 to 71 s each on one H200.", "PBEsol single point, with a search for lower electronic states, in the DFT code, 2 runs (128 atoms): 18 to 24 s each on one H200.", "RPBE single point, with a search for lower electronic states, in the DFT code (128 atoms): 21 s on one H200.", "r²SCAN relaxations of forms, paths and saddles in the DFT code, 4 runs (127 atoms): 267 to 851 s each on 8 vCPUs (AMD EPYC 9755).", "r²SCAN relaxation (127 atoms): 172 s on 8 vCPUs (Intel Xeon).", "r²SCAN relaxation (431 atoms): 17 s on one H100."]}